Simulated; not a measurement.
{"formula": "BiIn2Te4", "space_group": "P4/nnc", "property": "band gap", "method": {"name": "HSE06, without phonons or spin–orbit coupling, but for the values that name the coupling", "program": "dft", "known_error": "In our tests on 56 compounds of Tl, Pb or Bi, HSE06 without spin–orbit coupling missed the measured gap by 0.5 eV on average, and was usually too wide."}, "notes": ["The change that spin–orbit coupling makes to the gap is from HSE06 made self-consistent with it.", "HSE06's band edges weren't searched for again with the coupling, so its gap with that may really be narrower.", "In our tests on 16 gaps under 4 eV, HSE06 with the coupling was 0.2 eV narrower than measured on average, and it can be 1 eV narrower in an ionic crystal."], "caution": "The crystal's structure or ground state is in some doubt; see the notes after the results.", "structure": {"origin_choice": 2, "cell": {"a": 8.384, "c": 14.371}, "sites": [["Bi", "4e", 0.25, 0.25, 0.1386], ["In", "4c", 0.25, 0.75, 0.75], ["In", "4d", 0.25, 0.75, 0], ["Te", "16k", 0.0588, 0.5751, 0.1258]], "relaxed_in": "r²SCAN+rVV10", "starting_structure": "a guess, made by putting other elements into another crystal's structure, and relaxing or resizing it with learned potentials"}, "values": {"band_gap_eV": 1.54, "gap_type": "indirect", "valence_top_at": "M", "conduction_bottom_at": "A", "least_direct_gap_eV": 1.61, "least_direct_gap_at": "A", "band_gap_with_spin_orbit_eV": 1.22, "least_direct_gap_with_spin_orbit_eV": 1.31}, "ground_state": {"method": "r²SCAN+rVV10", "program": "dft", "energy_above_hull_meV_per_atom": 0, "band_gap_eV": 1.21, "band_gap_with_spin_orbit_eV": 0.99, "magnetic_order": "none"}, "notes_on_the_results": {"notes": ["At their nearest, the two edges' k-points lie 0.22 Å⁻¹ apart.", "The remaining notes are on the crystal's structure and ground state.", "The ground state's band edges weren't searched for again with spin–orbit coupling, so its gap with that may be too wide."]}, "run_times": {"this_property": ["HSE06 single point with band energies, 2 runs (28 atoms): 30 s (4 k-points, bands at 2 k-points) and 74 s (8 k-points, bands at 3 k-points) on 32 vCPUs (AMD EPYC).", "HSE06+SOC single point with band energies (28 atoms, 4 k-points, bands at 2 k-points): 8.3 min on 32 vCPUs (AMD EPYC).", "Together these used 5.4 vCPU-hours."]}}